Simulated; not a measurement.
{"formula": "NiAuAs4", "space_group": "P2_1/c", "property": "plasma frequency and Fermi velocity", "method": {"name": "r²SCAN", "program": "The DFT code and BoltzTraP2 26.3.1", "known_error": "In our tests on 28 metals, its plasma frequencies missed the measured ones by 13% in the median and were mostly too high, most of all in the magnets Fe and FeSn, at 1.7 and 2.6 times the measured."}, "notes": ["BoltzTraP2 interpolated the bands from 275 irreducible k-points. The sums over the Fermi surface are at 300 K, without spin–orbit coupling. The plasma frequency is Drude's, unscreened. All electrons are taken to have one mean free path λ, which isn't calculated. Correlations that make electrons heavier are left out."], "values": {"plasma_frequency_eV": 4.08, "rms_fermi_velocity_1e5_m_per_s": 5.07, "resistivity_times_mean_free_path_1e-16_ohm_m2": 15.9, "lowest_plasma_frequency_eV": 3.97, "highest_plasma_frequency_eV": 4.17, "resistivity_times_mean_free_path_along_best_axis_1e-16_ohm_m2": 15.3, "resistivity_times_mean_free_path_along_worst_axis_1e-16_ohm_m2": 16.8}, "structure": {"cell": {"a": 5.999, "b": 5.982, "c": 5.987, "beta": 90.22}, "sites": [["Ni", "2a", 0, 0, 0], ["Au", "2d", 0.5, 0, 0.5], ["As", "4e", 0.1009, 0.1271, 0.6277], ["As", "4e", 0.3653, 0.6075, 0.6071]], "relaxed_in": "r²SCAN", "starting_structure": "a guess, made by putting other elements into another crystal's structure, and relaxing or resizing it with learned potentials"}, "ground_state": {"method": "r²SCAN", "program": "dft", "energy_above_hull_meV_per_atom": 30, "magnetic_order": "none"}, "notes_on_the_results": {"notes": ["The plasma frequency is 4.17 eV at 11° from [101], 4.10 along b and 3.97 at 11° from [10−1], with a root mean square of 4.08. On their own k-mesh, these sums have 0.44 states per eV and atom at the Fermi level.", "The resistivity times λ is 15.3 × 10⁻¹⁶ Ω m² at 11° from [101], 15.9 along b and 16.8 at 11° from [10−1], with a harmonic mean of 15.9."]}, "run_times": {"this_property": ["r²SCAN single point with band energies, 3 runs (12 atoms, 200 k-points): from 16 s (bands at 102 k-points) to 29 s (bands at 320 k-points) on 16 vCPUs (AMD EPYC), summing to 65 s.", "BoltzTraP2, band interpolation and Boltzmann transport, 2 runs (12 atoms, 5 bands): 6 s (102 irreducible k-points) and 6 s (275 irreducible k-points) on 4 vCPUs (Intel Xeon).", "Together these used 18 vCPU-minutes."]}}